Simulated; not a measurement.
{"series": "O at the grain boundaries of Cu (fcc)", "what_changes": "the boundary", "about": "These values are gathered from the members' own records, and the series may have further members that aren't given here. A pair of members is compared in the methods that have both. The methods disagree on it if two put it in opposite orders, each by more than any stated margin, and it's otherwise too close to tell if one is within that margin. Signs are counted likewise. A percentage is null where the mean size is within the margin. Agreement between methods doesn't show that they're right.", "quantities": [{"quantity": "segregation energy, in eV: the guest's lowest form at the boundary less its lowest in the bulk, so negative where it's bound", "methods_and_checks": ["r²SCAN relaxations, from a learned potential's search, with the other methods as single points on those structures, scaled to their own lattices. They're at 0 K, with one guest in a small periodic cell. In our tests on 14 cases in metals, twice the area moved the lowest segregation energy by 0.04 eV on average (6% of the mean size, and at most 0.20 eV), and the change in the work of separation by 0.05 eV on average (5% of the mean size, and at most 0.39 eV). Harder searches on other potentials found a form over 0.05 eV lower, in the bulk or at the boundary, in none of 40 random cases, and on the faces in 1 of 40. This sort missed its lab check, of segregation energies in metals. Differences between guests' enthalpies in one metal were off by 0.43 eV, or 139% of their measured size. The median of three of our higher-energy boundaries stood for a polycrystal. Ours is the lowest site's energy at 0 K, while a measurement is made hot, and averages over many sites."], "members": [{"member": "Σ3 (111)[1-10] symmetric tilt boundary", "r²SCAN": -0.09, "PBEsol": -0.09, "RPBE": -0.08}, {"member": "Σ11 (113)[1-10] symmetric tilt boundary", "r²SCAN": -0.69, "PBEsol": -0.74, "RPBE": -0.58}, {"member": "Σ7 (111) twist boundary", "r²SCAN": -0.79, "PBEsol": -0.81, "RPBE": -0.67}, {"member": "Σ3 (112)[1-10] symmetric tilt boundary", "r²SCAN": -0.76, "PBEsol": -0.77, "RPBE": -0.66}, {"member": "Σ9 (114)[1-10] symmetric tilt boundary", "r²SCAN": -0.69, "PBEsol": -0.71, "RPBE": -0.57}, {"member": "Σ9 (111)/(-1-15)[1-10] asymmetric tilt boundary", "r²SCAN": -0.83, "PBEsol": -0.85, "RPBE": -0.72}, {"member": "Σ27 (115)[1-10] symmetric tilt boundary", "r²SCAN": -0.8, "PBEsol": -0.81, "RPBE": -0.67}, {"member": "Σ11 (332)[1-10] symmetric tilt boundary", "r²SCAN": -1.0, "PBEsol": -1.06, "RPBE": -0.84}, {"member": "Σ5 (001) twist boundary", "note": "A form that counts at the boundary moves three or more of the host's atoms by over 0.6 Å in this narrow cell, so its energy may depend on the coverage. ", "r²SCAN": -0.85, "PBEsol": -0.82, "RPBE": -0.72}, {"member": "Σ13 (320)[001] symmetric tilt boundary", "r²SCAN": -1.14, "PBEsol": -1.16, "RPBE": -0.95}, {"member": "Σ9 (221)[1-10] symmetric tilt boundary", "r²SCAN": -0.91, "PBEsol": -0.98, "RPBE": -0.76}, {"member": "Σ19 (331)[1-10] symmetric tilt boundary", "r²SCAN": -1.04, "PBEsol": -1.11, "RPBE": -0.89}, {"member": "Σ13 (431)[-111] symmetric tilt boundary", "r²SCAN": -1.21, "PBEsol": -1.24, "RPBE": -1.05}, {"member": "Σ13 (510)[001] symmetric tilt boundary", "r²SCAN": -1.34, "PBEsol": -1.32, "RPBE": -1.13}, {"member": "Σ7 (321)[-111] symmetric tilt boundary", "r²SCAN": -0.91, "PBEsol": -0.96, "RPBE": -0.78}, {"member": "Σ5 (310)[001] symmetric tilt boundary", "r²SCAN": -1.06, "PBEsol": -1.04, "RPBE": -0.88}, {"member": "Σ17 (410)[001] symmetric tilt boundary", "r²SCAN": -1.31, "PBEsol": -1.28, "RPBE": -1.1}, {"member": "Σ5 (210)[001] symmetric tilt boundary", "r²SCAN": -1.14, "PBEsol": -1.17, "RPBE": -0.99}], "agreement": {"margin": 0.05, "all methods": {"on_each_member's_sign": {"agree": 18, "disagree": 0}, "on_each_pair's_order": {"agree": 132, "disagree": 0, "too_close_to_tell": 21}}, "PBEsol against r²SCAN": {"on_each_member's_sign": {"agree": 18, "disagree": 0}, "on_each_pair's_order": {"agree": 134, "disagree": 0, "too_close_to_tell": 19}, "mean_difference": -0.02, "mean_absolute_difference_as_percent_of_the_mean_size": 3.4, "mean_absolute_difference_in_changes_between_members_as_percent_of_their_mean_size": 11.9}, "RPBE against r²SCAN": {"on_each_member's_sign": {"agree": 18, "disagree": 0}, "on_each_pair's_order": {"agree": 135, "disagree": 0, "too_close_to_tell": 18}, "mean_difference": 0.14, "mean_absolute_difference_as_percent_of_the_mean_size": 15.2, "mean_absolute_difference_in_changes_between_members_as_percent_of_their_mean_size": 16.0}}}, {"quantity": "change in the ideal work of separation, in eV for each guest, when the boundary is parted into two free faces, with the guest in its lowest form on or just under either face", "methods_and_checks": ["r²SCAN relaxations, from a learned potential's search, with the other methods as single points on those structures, scaled to their own lattices. They're at 0 K, with one guest in a small periodic cell. In our tests on 14 cases in metals, twice the area moved the lowest segregation energy by 0.04 eV on average (6% of the mean size, and at most 0.20 eV), and the change in the work of separation by 0.05 eV on average (5% of the mean size, and at most 0.39 eV). Harder searches on other potentials found a form over 0.05 eV lower, in the bulk or at the boundary, in none of 40 random cases, and on the faces in 1 of 40. This sort passed its lab check, of the sign of a guest's effect on cohesion in metals. Most of those measurements are loose, and the size of the change is unchecked."], "members": [{"member": "Σ3 (111)[1-10] symmetric tilt boundary", "r²SCAN": -1.79, "PBEsol": -1.93, "RPBE": -1.76}, {"member": "Σ11 (113)[1-10] symmetric tilt boundary", "r²SCAN": -1.25, "PBEsol": -1.33, "RPBE": -1.21}, {"member": "Σ7 (111) twist boundary", "r²SCAN": -1.1, "PBEsol": -1.21, "RPBE": -1.17}, {"member": "Σ3 (112)[1-10] symmetric tilt boundary", "r²SCAN": -1.27, "PBEsol": -1.41, "RPBE": -1.31}, {"member": "Σ9 (114)[1-10] symmetric tilt boundary", "r²SCAN": -1.44, "PBEsol": -1.56, "RPBE": -1.47}, {"member": "Σ9 (111)/(-1-15)[1-10] asymmetric tilt boundary", "r²SCAN": -1.49, "PBEsol": -1.58, "RPBE": -1.38}, {"member": "Σ27 (115)[1-10] symmetric tilt boundary", "r²SCAN": -1.51, "PBEsol": -1.59, "RPBE": -1.41}, {"member": "Σ11 (332)[1-10] symmetric tilt boundary", "r²SCAN": -1.17, "PBEsol": -1.24, "RPBE": -1.25}, {"member": "Σ5 (001) twist boundary", "note": "A form that counts at the boundary moves three or more of the host's atoms by over 0.6 Å in this narrow cell, so its energy may depend on the coverage. ", "r²SCAN": -1.45, "PBEsol": -1.59, "RPBE": -1.37}, {"member": "Σ13 (320)[001] symmetric tilt boundary", "r²SCAN": -1.02, "PBEsol": -1.12, "RPBE": -1.05}, {"member": "Σ9 (221)[1-10] symmetric tilt boundary", "r²SCAN": -1.23, "PBEsol": -1.3, "RPBE": -1.31}, {"member": "Σ19 (331)[1-10] symmetric tilt boundary", "r²SCAN": -1.11, "PBEsol": -1.18, "RPBE": -1.19}, {"member": "Σ13 (431)[-111] symmetric tilt boundary", "r²SCAN": -0.87, "PBEsol": -0.98, "RPBE": -0.96}, {"member": "Σ13 (510)[001] symmetric tilt boundary", "r²SCAN": -0.94, "PBEsol": -1.07, "RPBE": -0.94}, {"member": "Σ7 (321)[-111] symmetric tilt boundary", "r²SCAN": -1.15, "PBEsol": -1.24, "RPBE": -1.21}, {"member": "Σ5 (310)[001] symmetric tilt boundary", "r²SCAN": -1.12, "PBEsol": -1.25, "RPBE": -1.1}, {"member": "Σ17 (410)[001] symmetric tilt boundary", "r²SCAN": -0.91, "PBEsol": -1.06, "RPBE": -0.91}, {"member": "Σ5 (210)[001] symmetric tilt boundary", "r²SCAN": -0.98, "PBEsol": -1.07, "RPBE": -0.98}], "agreement": {"margin": 0.05, "all methods": {"on_each_member's_sign": {"agree": 18, "disagree": 0}, "on_each_pair's_order": {"agree": 121, "disagree": 2, "too_close_to_tell": 30}}, "PBEsol against r²SCAN": {"on_each_member's_sign": {"agree": 18, "disagree": 0}, "on_each_pair's_order": {"agree": 128, "disagree": 0, "too_close_to_tell": 25}, "mean_difference": -0.106, "mean_absolute_difference_as_percent_of_the_mean_size": 8.8, "mean_absolute_difference_in_changes_between_members_as_percent_of_their_mean_size": 11.5}, "RPBE against r²SCAN": {"on_each_member's_sign": {"agree": 18, "disagree": 0}, "on_each_pair's_order": {"agree": 125, "disagree": 1, "too_close_to_tell": 27}, "mean_difference": -0.01, "mean_absolute_difference_as_percent_of_the_mean_size": 4.3, "mean_absolute_difference_in_changes_between_members_as_percent_of_their_mean_size": 26.2}}}]}